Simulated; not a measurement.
{"material": "Fm-3m PbS(100) on P4₂/mnm MgSb₂O₆(100)", "family": "junctions of semiconductors and insulators", "design": {"substrate": "MgSb2O6", "film": "PbS", "fit": 1}, "method": "One abrupt interface between two stoichiometric slabs in vacuum, at 0 K, with the film strained to the substrate. Indices are on the axes of each space group's standard setting. Each crystal was relaxed beforehand in r²SCAN+rVV10 in VASP. The learned potential PET-MAD ranked its faces and endings, and with D3 chose the arrangement, and but for magnetic metals and some other magnets set the film's thinning and inner displacements and each slab's far face, which DFT holds as they are. r²SCAN+rVV10 in our DFT code (PAW, 480 eV, dipole correction) relaxed up to 6 Å on each side of the interface, and the same atoms of each slab alone, for up to three pairs of endings. The values are those of the pair with the highest work of separation less the cost of its two cuts, which is the potential's less what the bare slabs gain in DFT. Band edges are those of the unstrained bulk crystals in HSE06, plus any spin–orbit shift, lined up by the atoms' potentials in each slab's middle, and followed to the interface along any field there. The spin–orbit shifts of PbS are HSE06's own, on that build. They're how far the whole zone's edges move, against the mean potential, when the coupling is turned on. The spin–orbit shifts of MgSb₂O₆ are from r²SCAN in VASP.", "check_against_measurements": {"summary": "The valence offsets were compared with published measurements on 103 pairs, whatever face was measured, and the conduction offsets on 40, many of them derived from measured gaps. They were 0.91 and 0.93 eV off (root mean square). Half of the valence offsets were within 0.38 eV, but 19 missed by over 1 eV, and the worst by 3.9 eV. Sorted afterwards, those with a face that is said to be made neutral by a partly filled plane, or with a warning of a field, did no better than predicting no change, and those with a gap of over 6 eV were about 1.2 eV off. The work and the dipole are unchecked. About a fifth of the library was added after this comparison: most of its magnets, ordered alloys and semimetals, every crystal of over 24 atoms, and those with Pr, Nd or a noble gas.", "properties": {"valence offset": {"bar": "missed, with a mean error in a change of 0.92 eV, against a bar of 0.35 and 1.76 for predicting no change", "least_change_taken_as_resolved": "0.95 eV"}, "conduction offset": {"bar": "missed, with a mean error in a change of 0.70 eV, against a bar of 0.35 and 1.42 for predicting no change", "least_change_taken_as_resolved": "0.95 eV"}}}, "known_limit": "Our DFT code often warns that a k-mesh, which is shifted off Γ, lacks the crystal's symmetry. For 107 bulk crystals with that warning, the HSE06 gaps were within 0.1 eV of VASP's. Its effect on the slabs is untested.", "warnings": ["Nothing tests how far the two crystals would react in time, or whether this interface could be grown. Other faces, endings or oxygen contents can give very different values."], "caution": "Some of these results are doubtful; see the notes after them.", "substrate": {"formula": "MgSb2O6", "space_group": "P4_2/mnm", "lattice_lengths_A": [4.65, 4.65, 9.254], "face": "(100)", "cells_in_the_ending": 1, "outer_planes_before_relaxing": "O₃, MgSb₂ at 0.9 Å, O₃ at 1.8 Å, O₃ at 2.3 Å", "on_the_relaxed_bare_face": "each element's outermost atom lies at a depth of 0.0 Å for O, 1.0 Å for Mg and 1.1 Å for Sb", "hse06_gap_eV": 3.27, "r2scan_rvv10_gap_without_spin_orbit_coupling_eV": 2.16, "spin_orbit_coupling_included": true, "bare_ionisation_energy_eV": 9.53, "bare_electron_affinity_eV": 6.26}, "film": {"formula": "PbS", "space_group": "Fm-3m", "lattice_lengths_A": [5.944, 5.944, 5.944], "face": "(100)", "cells_in_the_ending": 1, "outer_planes_before_relaxing": "PbS, PbS at 3.0 Å", "on_the_relaxed_bare_face": "each element's outermost atom lies at a depth of 0.0 Å for Pb and 0.1 Å for S", "note": "The lattice lengths are the unstrained crystal's, and the bare levels the strained film's.", "hse06_gap_eV": 0.3, "r2scan_rvv10_gap_without_spin_orbit_coupling_eV": 0.59, "spin_orbit_coupling_included": true, "bare_ionisation_energy_eV": 4.33, "bare_electron_affinity_eV": 4.03}, "fit": "5 cells of PbS(100) on 2 of MgSb₂O₆(100), with [031] along [001], in 86.1 Å² and 224 atoms; the film is strained by −1.1% and −1.5% in the plane and +0.6% along its normal", "values": {"valence_offset_eV": 3.79, "conduction_offset_eV": 0.82, "work_of_separation_J_per_m2": 0.5, "shortest_distance_across_A": 2.46, "interface_dipole_eV": -1.42, "alignment": "a broken gap (type III), with the lower conduction edge in MgSb₂O₆ and the higher valence edge in PbS"}, "standard_errors": {"valence_offset_eV": 0.2, "conduction_offset_eV": 0.2, "interface_dipole_eV": 0.2}, "definitions": {"valence_offset_eV": "The film's valence edge less the substrate's.", "conduction_offset_eV": "The film's conduction edge less the substrate's.", "work_of_separation_J_per_m2": "The energy to part the interface into two relaxed slabs, with the film still strained.", "shortest_distance_across_A": "The shortest distance between an atom of the substrate and one of the film.", "interface_dipole_eV": "How far joining raises the film's levels against the substrate's, from where a common vacuum level puts them.", "standard_errors": "Rough allowances for tied endings, a field in a slab, charge in r²SCAN's bands or a semimetal's gap on the k-mesh. They aren't statistical, and leave out the method's own error."}, "search": ["the learned potential PET-MAD, with D3's dispersion, relaxed 32 placings, and has a work of separation of 0.64 J/m² for this one", "MgSb₂O₆ ends, before relaxing and in one cell of its face, in O₃, MgSb₂ at 0.9 Å, O₃ at 1.8 Å, O₃ at 2.3 Å", "PbS ends, before relaxing and in one cell of its face, in PbS, PbS at 3.0 Å"], "other_endings": [], "bonding": "shortest distance across 2.46 Å (Pb–O, the film's atom first); contacts within 1.17 times their covalent radii and 0.7 Å of both atoms' shortest: Pb–O 2.3 per nm² at 2.46 Å, S–Sb 1.2 per nm² at 2.46 Å", "structure": {"cell_A": [[0.0, 9.254, 0.0], [-9.301, 0.0, 0.0], [0.0, 0.0, 56.0]], "symbols": "O O O Mg Sb Sb O O O O O O Mg Sb Sb O O O O O O Mg Sb Sb O O O O O O Mg Sb Sb O O O O O O Mg Sb Sb O O O O O O Mg Sb Sb O O O O O O Mg Sb Sb O O O O O O Mg Sb Sb O O O O O O Mg Sb Sb O O O O O O Mg Sb Sb O O O O O O Mg Sb Sb O O O O O O Mg Sb Sb O O O O O O Mg Sb Sb O O O O O O Mg Sb Sb O O O O O O Mg Sb Sb O O O O O O Mg Sb Sb O O O Pb S Pb S Pb S Pb S Pb S Pb S Pb S Pb S Pb S Pb S Pb S Pb S Pb S Pb S Pb S Pb S Pb S Pb S Pb S Pb S Pb S Pb S Pb S Pb S Pb S Pb S Pb S Pb S Pb S Pb S Pb S Pb S Pb S Pb S Pb S Pb S Pb S Pb S Pb S Pb S", "substrate_atoms": 144, "positions_from_the_learned_potential_A": [[-1.73, 6.29, 6.99], [-1.73, 2.96, 6.99], [-1.51, 9.25, 7.12], [-2.28, 4.63, 7.97], [-2.24, 1.56, 8.1], [-2.24, 7.7, 8.1], [-3.34, 9.25, 8.83], [-3.38, 3.02, 8.94], [-3.38, 6.24, 8.94], [-0.97, 7.7, 9.58], [-0.97, 1.56, 9.58], [-0.95, 4.63, 9.54], [-4.63, 0.0, 10.46], [-4.67, 6.17, 10.43], [-4.66, 3.08, 10.43], [-3.76, 4.63, 11.31], [-3.71, 1.59, 11.34], [-3.71, 7.67, 11.34], [-1.39, 6.21, 11.86], [-1.39, 3.04, 11.86], [-1.43, 0.0, 11.89], [-2.33, 4.63, 12.77], [-2.33, 1.55, 12.77], [-2.33, 7.7, 12.77], [-3.21, 0.0, 13.66], [-3.25, 3.04, 13.69], [-3.25, 6.21, 13.69], [-0.92, 7.67, 14.18], [-0.92, 1.59, 14.18], [-0.89, 4.63, 14.21], [-4.65, 0.0, 15.1], [-4.65, 6.18, 15.1], [-4.65, 3.08, 15.1], [-3.76, 4.63, 15.98], [-3.73, 1.59, 16.02], [-3.73, 7.67, 16.02], [-1.4, 6.21, 16.5], [-1.4, 3.04, 16.5], [-1.44, 0.0, 16.53], [-2.33, 4.63, 17.42], [-2.33, 1.55, 17.42], [-2.33, 7.7, 17.42], [-3.21, 0.0, 18.31], [-3.25, 3.04, 18.34], [-3.25, 6.21, 18.34], [-0.92, 7.67, 18.83], [-0.92, 1.59, 18.83], [-0.89, 4.63, 18.86], [-4.65, 0.0, 19.75], [-4.65, 6.18, 19.75], [-4.65, 3.08, 19.75], [-3.78, 4.63, 20.66], [-3.72, 1.58, 20.66], [-3.74, 7.67, 20.68], [-1.39, 6.21, 21.22], [-1.38, 3.06, 21.19], [-1.42, 9.21, 21.22], [-2.37, 4.65, 22.07], [-2.3, 1.53, 22.01], [-2.38, 7.68, 22.1], [-3.24, 0.03, 22.93], [-3.25, 3.03, 22.93], [-3.33, 6.23, 23.08], [-1.03, 7.67, 23.58], [-1.03, 1.59, 23.55], [-1.05, 4.62, 23.64], [-4.62, 0.04, 24.31], [-4.62, 6.22, 24.65], [-4.5, 3.07, 24.39], [-3.58, 4.57, 25.35], [-4.06, 1.61, 25.48], [-3.79, 7.82, 25.41], [-6.38, 6.29, 6.99], [-6.38, 2.96, 6.99], [-6.16, 9.25, 7.12], [-6.93, 4.63, 7.97], [-6.89, 1.56, 8.1], [-6.89, 7.7, 8.1], [-7.99, 9.25, 8.83], [-8.03, 3.02, 8.94], [-8.03, 6.24, 8.94], [-5.62, 7.7, 9.58], [-5.62, 1.56, 9.58], [-5.61, 4.63, 9.54], [-9.28, 0.0, 10.46], [-0.02, 6.17, 10.43], [-0.01, 3.08, 10.43], [-8.41, 4.63, 11.31], [-8.36, 1.59, 11.34], [-8.36, 7.67, 11.34], [-6.04, 6.21, 11.86], [-6.04, 3.04, 11.86], [-6.08, 0.0, 11.89], [-6.98, 4.63, 12.77], [-6.98, 1.55, 12.77], [-6.98, 7.7, 12.77], [-7.86, 0.0, 13.66], [-7.9, 3.04, 13.69], [-7.9, 6.21, 13.69], [-5.57, 7.67, 14.18], [-5.57, 1.59, 14.18], [-5.54, 4.63, 14.21], [0.0, 0.0, 15.1], [0.0, 6.18, 15.1], [0.0, 3.08, 15.1], [-8.41, 4.63, 15.98], [-8.38, 1.59, 16.02], [-8.38, 7.67, 16.02], [-6.05, 6.21, 16.5], [-6.05, 3.04, 16.5], [-6.09, 0.0, 16.53], [-6.98, 4.63, 17.42], [-6.98, 1.55, 17.42], [-6.98, 7.7, 17.42], [-7.86, 0.0, 18.31], [-7.9, 3.04, 18.34], [-7.9, 6.21, 18.34], [-5.57, 7.67, 18.83], [-5.57, 1.59, 18.83], [-5.54, 4.63, 18.86], [0.0, 0.0, 19.75], [0.0, 6.18, 19.75], [0.0, 3.08, 19.75], [-8.41, 4.63, 20.67], [-8.39, 1.58, 20.71], [-8.37, 7.66, 20.72], [-6.01, 6.22, 21.23], [-6.03, 3.04, 21.2], [-6.06, 0.0, 21.25], [-6.92, 4.62, 22.09], [-6.99, 1.55, 22.09], [-6.96, 7.71, 22.11], [-7.89, 0.0, 23.03], [-7.92, 3.06, 23.02], [-7.9, 6.18, 23.01], [-5.71, 7.66, 23.67], [-5.7, 1.63, 23.57], [-5.6, 4.6, 23.77], [-9.3, 0.0, 24.49], [-9.27, 6.17, 24.34], [-9.28, 3.07, 24.39], [-8.56, 4.65, 25.38], [-8.93, 1.7, 25.65], [-8.84, 7.54, 25.6], [-7.56, 0.37, 49.01], [-1.05, 1.3, 48.94], [-1.05, 1.3, 46.16], [-7.56, 0.37, 46.21], [-7.57, 0.37, 43.05], [-1.06, 1.3, 43.05], [-1.06, 1.3, 40.06], [-7.57, 0.37, 40.06], [-7.57, 0.37, 37.07], [-1.06, 1.3, 37.07], [-1.06, 1.3, 34.08], [-7.57, 0.37, 34.08], [-7.54, 0.33, 31.01], [-1.05, 1.3, 31.02], [-0.91, 1.33, 28.02], [-7.54, 0.36, 28.23], [-3.84, 2.22, 49.01], [-6.63, 3.15, 48.94], [-6.63, 3.15, 46.16], [-3.84, 2.22, 46.21], [-3.85, 2.23, 43.05], [-6.64, 3.15, 43.05], [-6.64, 3.15, 40.06], [-3.85, 2.23, 40.06], [-3.85, 2.23, 37.07], [-6.64, 3.15, 37.07], [-6.64, 3.15, 34.08], [-3.85, 2.23, 34.08], [-3.84, 2.19, 31.03], [-6.66, 3.17, 30.94], [-6.62, 2.95, 28.11], [-3.9, 2.25, 28.36], [-5.7, 5.92, 49.01], [-8.49, 6.85, 48.94], [-8.49, 6.85, 46.16], [-5.7, 5.92, 46.21], [-5.71, 5.93, 43.05], [-8.5, 6.85, 43.05], [-8.5, 6.85, 40.06], [-5.71, 5.93, 40.06], [-5.71, 5.93, 37.07], [-8.5, 6.85, 37.07], [-8.5, 6.85, 34.08], [-5.71, 5.93, 34.08], [-5.71, 5.97, 31.2], [-8.47, 6.84, 31.16], [-8.44, 6.88, 27.86], [-5.8, 6.02, 26.86], [-1.98, 7.77, 49.01], [-4.77, 8.7, 48.94], [-4.77, 8.7, 46.16], [-1.98, 7.78, 46.21], [-1.99, 7.78, 43.05], [-4.78, 8.7, 43.05], [-4.78, 8.7, 40.06], [-1.99, 7.78, 40.06], [-1.99, 7.78, 37.07], [-4.78, 8.7, 37.07], [-4.78, 8.7, 34.08], [-1.99, 7.78, 34.08], [-1.98, 7.77, 30.97], [-4.77, 8.65, 31.14], [-4.45, 8.52, 27.56], [-1.89, 7.74, 28.22], [-0.12, 4.07, 49.01], [-2.91, 5.0, 48.94], [-2.91, 5.0, 46.16], [-0.12, 4.07, 46.21], [-0.13, 4.08, 43.05], [-2.92, 5.0, 43.05], [-2.92, 5.0, 40.06], [-0.13, 4.08, 40.06], [-0.13, 4.08, 37.07], [-2.92, 5.0, 37.07], [-2.92, 5.0, 34.08], [-0.13, 4.08, 34.08], [-0.18, 4.09, 30.99], [-2.97, 5.0, 31.08], [-2.95, 4.85, 28.0], [-0.28, 4.09, 28.26]], "relaxed_positions_A": [[-1.73, 6.29, 6.99], [-1.73, 2.96, 6.99], [-1.51, 9.25, 7.12], [-2.28, 4.63, 7.97], [-2.24, 1.56, 8.1], [-2.24, 7.7, 8.1], [-3.34, 9.25, 8.83], [-3.38, 3.02, 8.94], [-3.38, 6.24, 8.94], [-0.97, 7.7, 9.58], [-0.97, 1.56, 9.58], [-0.95, 4.63, 9.54], [-4.63, 0.0, 10.46], [-4.67, 6.17, 10.43], [-4.66, 3.08, 10.43], [-3.76, 4.63, 11.31], [-3.71, 1.59, 11.34], [-3.71, 7.67, 11.34], [-1.39, 6.21, 11.86], [-1.39, 3.04, 11.86], [-1.43, 0.0, 11.89], [-2.33, 4.63, 12.77], [-2.33, 1.55, 12.77], [-2.33, 7.7, 12.77], [-3.21, 0.0, 13.66], [-3.25, 3.04, 13.69], [-3.25, 6.21, 13.69], [-0.92, 7.67, 14.18], [-0.92, 1.59, 14.18], [-0.89, 4.63, 14.21], [-4.65, 0.0, 15.1], [-4.65, 6.18, 15.1], [-4.65, 3.08, 15.1], [-3.76, 4.63, 15.98], [-3.73, 1.59, 16.02], [-3.73, 7.67, 16.02], [-1.4, 6.21, 16.5], [-1.4, 3.04, 16.5], [-1.44, 0.0, 16.53], [-2.33, 4.63, 17.42], [-2.33, 1.55, 17.42], [-2.33, 7.7, 17.42], [-3.21, 0.0, 18.31], [-3.25, 3.04, 18.34], [-3.25, 6.21, 18.34], [-0.92, 7.67, 18.83], [-0.92, 1.59, 18.83], [-0.89, 4.63, 18.86], [-4.65, 0.0, 19.75], [-4.65, 6.18, 19.75], [-4.65, 3.08, 19.75], [-3.76, 4.63, 20.63], [-3.71, 1.58, 20.63], [-3.73, 7.66, 20.65], [-1.4, 6.21, 21.18], [-1.38, 3.05, 21.16], [-1.43, 9.22, 21.2], [-2.37, 4.65, 22.08], [-2.31, 1.54, 22.02], [-2.38, 7.68, 22.1], [-3.26, 0.03, 22.9], [-3.28, 3.03, 22.88], [-3.35, 6.24, 23.04], [-1.02, 7.65, 23.54], [-1.04, 1.6, 23.53], [-1.04, 4.62, 23.64], [-4.62, 0.05, 24.33], [-4.62, 6.23, 24.67], [-4.5, 3.1, 24.37], [-3.55, 4.59, 25.27], [-4.03, 1.64, 25.43], [-3.79, 7.83, 25.38], [-6.38, 6.29, 6.99], [-6.38, 2.96, 6.99], [-6.16, 9.25, 7.12], [-6.93, 4.63, 7.97], [-6.89, 1.56, 8.1], [-6.89, 7.7, 8.1], [-7.99, 9.25, 8.83], [-8.03, 3.02, 8.94], [-8.03, 6.24, 8.94], [-5.62, 7.7, 9.58], [-5.62, 1.56, 9.58], [-5.61, 4.63, 9.54], [-9.28, 0.0, 10.46], [-0.02, 6.17, 10.43], [-0.01, 3.08, 10.43], [-8.41, 4.63, 11.31], [-8.36, 1.59, 11.34], [-8.36, 7.67, 11.34], [-6.04, 6.21, 11.86], [-6.04, 3.04, 11.86], [-6.08, 0.0, 11.89], [-6.98, 4.63, 12.77], [-6.98, 1.55, 12.77], [-6.98, 7.7, 12.77], [-7.86, 0.0, 13.66], [-7.9, 3.04, 13.69], [-7.9, 6.21, 13.69], [-5.57, 7.67, 14.18], [-5.57, 1.59, 14.18], [-5.54, 4.63, 14.21], [0.0, 0.0, 15.1], [0.0, 6.18, 15.1], [0.0, 3.08, 15.1], [-8.41, 4.63, 15.98], [-8.38, 1.59, 16.02], [-8.38, 7.67, 16.02], [-6.05, 6.21, 16.5], [-6.05, 3.04, 16.5], [-6.09, 0.0, 16.53], [-6.98, 4.63, 17.42], [-6.98, 1.55, 17.42], [-6.98, 7.7, 17.42], [-7.86, 0.0, 18.31], [-7.9, 3.04, 18.34], [-7.9, 6.21, 18.34], [-5.57, 7.67, 18.83], [-5.57, 1.59, 18.83], [-5.54, 4.63, 18.86], [0.0, 0.0, 19.75], [0.0, 6.18, 19.75], [0.0, 3.08, 19.75], [-8.4, 4.63, 20.63], [-8.38, 1.58, 20.67], [-8.36, 7.66, 20.68], [-6.02, 6.22, 21.19], [-6.04, 3.04, 21.17], [-6.08, 0.0, 21.22], [-6.92, 4.62, 22.11], [-6.99, 1.55, 22.08], [-6.96, 7.71, 22.11], [-7.91, 0.0, 22.99], [-7.95, 3.05, 22.97], [-7.92, 6.19, 22.97], [-5.71, 7.66, 23.63], [-5.7, 1.65, 23.55], [-5.6, 4.61, 23.73], [-9.3, -0.0, 24.5], [-9.26, 6.17, 24.35], [-9.26, 3.07, 24.39], [-8.48, 4.64, 25.31], [-8.85, 1.68, 25.59], [-8.83, 7.54, 25.58], [-7.56, 0.33, 48.95], [-1.05, 1.26, 48.89], [-1.05, 1.26, 46.1], [-7.56, 0.34, 46.15], [-7.56, 0.34, 42.99], [-1.05, 1.26, 42.99], [-1.05, 1.26, 40.0], [-7.56, 0.34, 40.0], [-7.56, 0.34, 37.01], [-1.05, 1.26, 37.01], [-1.05, 1.26, 34.02], [-7.56, 0.34, 34.02], [-7.52, 0.3, 30.99], [-1.03, 1.27, 30.95], [-0.93, 1.29, 28.05], [-7.53, 0.33, 28.16], [-3.84, 2.18, 48.95], [-6.63, 3.11, 48.89], [-6.63, 3.11, 46.1], [-3.84, 2.19, 46.15], [-3.84, 2.19, 42.99], [-6.63, 3.12, 42.99], [-6.63, 3.12, 40.0], [-3.84, 2.19, 40.0], [-3.84, 2.19, 37.01], [-6.63, 3.12, 37.01], [-6.63, 3.12, 34.02], [-3.84, 2.19, 34.02], [-3.84, 2.13, 31.02], [-6.66, 3.14, 30.87], [-6.61, 2.91, 28.06], [-3.89, 2.18, 28.29], [-5.7, 5.88, 48.95], [-8.49, 6.82, 48.89], [-8.49, 6.81, 46.1], [-5.7, 5.89, 46.15], [-5.7, 5.89, 42.99], [-8.49, 6.82, 42.99], [-8.49, 6.82, 40.0], [-5.7, 5.89, 40.0], [-5.7, 5.89, 37.01], [-8.49, 6.82, 37.01], [-8.49, 6.82, 34.02], [-5.7, 5.89, 34.02], [-5.7, 5.93, 31.17], [-8.46, 6.82, 31.07], [-8.47, 6.87, 27.92], [-5.84, 6.01, 26.79], [-1.98, 7.73, 48.95], [-4.77, 8.67, 48.89], [-4.77, 8.66, 46.1], [-1.98, 7.74, 46.15], [-1.98, 7.74, 42.99], [-4.77, 8.67, 42.99], [-4.77, 8.67, 40.0], [-1.98, 7.74, 40.0], [-1.98, 7.74, 37.01], [-4.77, 8.67, 37.01], [-4.77, 8.67, 34.02], [-1.98, 7.74, 34.02], [-1.96, 7.74, 30.98], [-4.76, 8.6, 31.0], [-4.44, 8.51, 27.66], [-1.87, 7.69, 28.15], [-0.12, 4.03, 48.95], [-2.91, 4.96, 48.89], [-2.91, 4.96, 46.1], [-0.12, 4.04, 46.15], [-0.12, 4.04, 42.99], [-2.91, 4.97, 42.99], [-2.91, 4.97, 40.0], [-0.12, 4.04, 40.0], [-0.12, 4.04, 37.01], [-2.91, 4.97, 37.01], [-2.91, 4.97, 34.02], [-0.12, 4.04, 34.02], [-0.15, 4.06, 30.98], [-2.96, 4.96, 31.03], [-2.93, 4.81, 28.08], [-0.29, 4.06, 28.16]], "largest_force_eV_per_A": 0.039}, "notes_on_the_results": {"warnings": ["Spin–orbit coupling may close or invert PbS's gap, so its edges may be out by a few tenths of an eV.", "In r²SCAN's narrower gaps the two crystals' bands overlap, so charge that passes between them may make the offsets too small.", "The joined cell has rearranged, moving an atom of S in PbS by 1.3 Å, and another search could end elsewhere.", "The comparison with measurements had no search of the whole zone, and took every spin–orbit shift from r²SCAN, so it doesn't test how the edges of PbS are found here."]}, "run_times": ["structure search with the learned potential PET-MAD and D3 (224 atoms): 620 s on 16 vCPUs (AMD EPYC).", "r²SCAN+rVV10 potentials and edges of a bulk crystal in our DFT code, 2 runs (2 to 18 atoms): 5 to 7 s each on 16 vCPUs (AMD EPYC).", "HSE06 band edges of a bulk crystal in our DFT code, 2 runs (2 to 18 atoms): 8 s each on 16 vCPUs (AMD EPYC).", "r²SCAN+rVV10 relaxation of a slab in our DFT code, 3 runs (80 to 224 atoms): 30 to 620 s each on 16 vCPUs (AMD EPYC).", "r²SCAN+rVV10 single point of a slab in our DFT code, 3 runs (80 to 224 atoms): 29 to 223 s each on 16 vCPUs (AMD EPYC, Intel Xeon).", "HSE06 band edges of MgSb₂O₆, at listed points and over the zone, in our DFT code (18 atoms): 12 s on 16 vCPUs (AMD EPYC).", "HSE06 band edges of PbS, at listed points and over the zone, in our DFT code (2 atoms): 9 s on 16 vCPUs (AMD EPYC).", "HSE06 band edges of PbS over the zone, without and with spin–orbit coupling, each started from r²SCAN, in our DFT code (2 atoms): 54 s on 16 vCPUs (Intel Xeon)."]}